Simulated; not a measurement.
{"material": "P4/mbm Nb₃Si₂(100) on P6₃/mmc MgMoN₂(0001)", "family": "metals on semiconductors and insulators", "design": {"substrate": "MgMoN2", "film": "Nb3Si2", "fit": 1}, "method": "One abrupt interface between two stoichiometric slabs in vacuum, at 0 K, with the film strained to the substrate. Indices are on the axes of each space group's standard setting. Each crystal was relaxed beforehand in r²SCAN+rVV10 in VASP. The learned potential PET-MAD ranked its faces and endings, and with D3 chose the arrangement, and but for magnetic metals and some other magnets set the film's thinning and inner displacements and each slab's far face, which DFT holds as they are. r²SCAN+rVV10 in our DFT code (PAW, 480 eV, dipole correction) relaxed up to 6 Å on each side of the interface, and the same atoms of each slab alone, for up to three pairs of endings. The values are those of the pair with the highest work of separation less the cost of its two cuts, which is the potential's less what the bare slabs gain in DFT. Band edges are those of the unstrained bulk crystals in HSE06, plus any spin–orbit shift from r²SCAN in VASP, lined up by the atoms' potentials in each slab's middle, and followed to the interface along any field there.", "check_against_measurements": {"summary": "The barriers were compared with published measurements on 249 pairs, whatever face was measured and with a pair's two barriers related by its measured gap, and were 0.45 eV off for electrons and 0.53 for holes (root mean square), with the largest misses on wide gaps. Their differences between two substrates under one metal beat predicting none, though for electrons only narrowly without the gaps of over 5 eV, but those between two metals on one substrate didn't: they were 0.44 eV off against 0.38, though 70% of those measured at 0.2 eV or more had the right sign. The works were compared with those of 62 pairs, mostly from liquid drops on ceramics or glass and then raised by 28% (the median by which the solid metals' calculated surface energies exceed their liquids' measured surface tensions), and were 0.76 J/m² too high on average, most of all on nitrides, SiC and diamond, and their differences were worse than predicting none (1.04 against 0.54 J/m²). The dipole is unchecked. Where two metals' barriers were calculated to differ by 0.65 eV or more, the measured difference was typically a third of that, so a ranking of metals is the calculation's, and may not hold in real contacts. The 25 electron barriers that were calculated at 0.6 eV or less, with 1.5 eV or more for holes, were 0.5 eV too low on average. About a fifth of the library was added after this comparison: most of its magnets, ordered alloys and semimetals, every crystal of over 24 atoms, and those with Pr, Nd or a noble gas. Eleven electron barriers with those metals, seven of them Cr's, were then 0.77 eV off, or 0.43 without Cr on BN, which was 2.2 eV too low. Three more were stopped unfinished.", "properties": {"electron barrier": {"bar": "missed, with an error in a change of substrate of 0.63 eV, against a bar of 0.40 and 1.31 for predicting no change", "least_change_taken_as_resolved": "0.65 eV"}, "hole barrier": {"bar": "missed, with an error in a change of substrate of 0.80 eV, against a bar of 0.40 and 1.71 for predicting no change", "least_change_taken_as_resolved": "0.8 eV"}}, "failed": {"a barrier's change between two metals on one substrate": "an error of 0.44 eV, against a bar of 0.40 and 0.38 for predicting no change", "work of separation": "an error in a change of 1.04 J/m², against a bar of 0.45 and 0.54 for predicting no change"}}, "known_limit": "Against measurements of liquid metals on crystals with a gap, this method's works of separation did worse than predicting no change. They are those of ideal, clean faces, and can be many times the measured ones, above all on diamond, SiC and nitrides.", "warnings": ["Nothing tests how far the two crystals would react in time, or whether this interface could be grown. Other faces, endings or oxygen contents can give very different values."], "caution": "Some of these results are doubtful; see the notes after them.", "substrate": {"formula": "MgMoN2", "space_group": "P6_3/mmc", "lattice_lengths_A": [2.906, 2.906, 10.504], "face": "(0001)", "cells_in_the_ending": 2, "outer_planes_before_relaxing": "Mg, N₂ at 1.3 Å, Mo₂ at 2.6 Å", "on_the_relaxed_bare_face": "each element's outermost atom lies at a depth of 0.0 Å for Mg, 1.1 Å for N and 2.4 Å for Mo", "hse06_gap_eV": 1.28, "r2scan_rvv10_gap_without_spin_orbit_coupling_eV": 0.87, "spin_orbit_coupling_included": true, "bare_ionisation_energy_eV": 3.24, "bare_electron_affinity_eV": 1.96}, "film": {"formula": "Nb3Si2", "space_group": "P4/mbm", "lattice_lengths_A": [6.72, 6.72, 3.497], "face": "(100)", "cells_in_the_ending": 1, "outer_planes_before_relaxing": "Nb, NbSi at 1.0 Å, NbSi at 2.4 Å", "on_the_relaxed_bare_face": "each element's outermost atom lies at a depth of 0.0 Å for Nb and 0.5 Å for Si", "note": "The lattice lengths are the unstrained crystal's, and the bare levels the strained film's.", "bare_work_function_eV": 3.44}, "fit": "3 cells of Nb₃Si₂(100) on 10 of MgMoN₂(0001), with [011] along [5-1-40], in 73.1 Å² and 260 atoms; the film is strained by +4.7% and −0.9% in the plane and −1.1% along its normal", "values": {"electron_barrier_eV": 1.09, "hole_barrier_eV": 0.19, "work_of_separation_J_per_m2": 3.15, "shortest_distance_across_A": 2.15, "interface_dipole_eV": 0.39}, "standard_errors": {}, "definitions": {"electron_barrier_eV": "The substrate's conduction edge less the Fermi level.", "hole_barrier_eV": "The Fermi level less the substrate's valence edge.", "work_of_separation_J_per_m2": "The energy to part the interface into two relaxed slabs, with the film still strained.", "shortest_distance_across_A": "The shortest distance between an atom of the substrate and one of the film.", "interface_dipole_eV": "How far joining raises the film's levels against the substrate's, from where a common vacuum level puts them."}, "search": ["the learned potential PET-MAD, with D3's dispersion, relaxed 48 placings of 3 pairs of endings, and has a work of separation of 3.45 J/m² for this one", "MgMoN₂(0001) is made neutral by a partly filled outer plane, and ends, before relaxing and in 2 cells of its face, in Mg, N₂ at 1.3 Å, Mo₂ at 2.6 Å", "Nb₃Si₂ ends, before relaxing and in one cell of its face, in Nb, NbSi at 1.0 Å, NbSi at 2.4 Å"], "other_endings": [], "bonding": "shortest distance across 2.15 Å (Nb–N, the film's atom first); contacts within 1.17 times their covalent radii and 0.7 Å of both atoms' shortest: Nb–N 12.3 per nm² at 2.15–2.56 Å, Si–Mg 6.8 per nm² at 2.48–2.82 Å, Nb–Mg 15.0 per nm² at 2.67–3.18 Å, Nb–Mo 1.4 per nm² at 2.77 Å", "structure": {"cell_A": [[-5.813, 5.034, 0.0], [-8.719, -5.034, 0.0], [0.0, 0.0, 53.76]], "symbols": "Mg N N Mo Mo N N Mg Mg N N Mo Mo N N Mg Mg N N Mo Mo N N Mg Mg N N Mo Mo N N Mg Mg N N Mo Mo N N Mg Mg N N Mo Mo N N Mg Mg N N Mo Mo N N Mg Mg N N Mo Mo N N Mg Mg N N Mo Mo N N Mg Mg N N Mo Mo N N Mg Mg N N Mo Mo N N Mg Mg N N Mo Mo N N Mg Mg N N Mo Mo N N Mg Mg N N Mo Mo N N Mg Mg N N Mo Mo N N Mg Mg N N Mo Mo N N Mg Mg N N Mo Mo N N Mg Mg N N Mo Mo N N Mg Mg N N Mo Mo N N Mg Mg N N Mo Mo N N Mg Mg N N Mo Mo N N Mg Mg N N Mo Mo N N Mg Mg N N Mo Mo N N Mg Mg N N Mo Mo N N Mg Mg N N Mo Mo N N Mg Si Nb Nb Si Nb Si Nb Nb Si Nb Si Nb Nb Si Nb Si Nb Nb Si Nb Si Nb Nb Si Nb Si Nb Nb Si Nb Si Nb Nb Si Nb Si Nb Nb Si Nb Si Nb Nb Si Nb Si Nb Nb Si Nb Si Nb Nb Si Nb Si Nb Nb Si Nb", "substrate_atoms": 200, "positions_from_the_learned_potential_A": [[-11.62, 0.04, 7.15], [-4.36, -0.82, 8.32], [-11.62, 1.66, 8.39], [-10.17, 0.85, 9.63], [-5.81, -1.7, 9.56], [-4.36, -0.85, 10.87], [-5.81, -3.34, 10.91], [-11.62, -0.0, 12.2], [-4.36, -2.51, 12.2], [-10.17, 0.84, 13.54], [-5.81, -1.68, 13.54], [-4.36, -0.84, 14.84], [-11.63, 1.68, 14.84], [-10.17, 0.84, 16.13], [-5.81, -1.68, 16.13], [-11.63, -0.0, 17.46], [-10.17, 2.52, 17.46], [-4.36, -0.84, 18.8], [-11.63, 1.68, 18.8], [-10.17, 0.84, 20.09], [-5.81, -1.68, 20.09], [-4.36, -0.84, 21.38], [-11.63, 1.68, 21.38], [-11.63, -0.0, 22.72], [-10.17, 2.52, 22.72], [-10.17, 0.84, 24.05], [-5.81, -1.68, 24.05], [-4.36, -0.84, 25.34], [-11.63, 1.68, 25.34], [-10.17, 0.84, 26.63], [-5.81, -1.68, 26.63], [-11.63, -0.0, 27.95], [-10.17, 2.52, 27.94], [-4.36, -0.84, 29.26], [-5.82, -3.35, 29.26], [-10.17, 0.83, 30.52], [-5.81, -1.67, 30.54], [-4.38, -0.87, 31.83], [-5.82, -3.34, 31.84], [-10.01, 0.72, 33.13], [-8.71, 0.04, 7.15], [-1.45, -0.82, 8.32], [-8.72, 1.66, 8.39], [-7.26, 0.85, 9.63], [-8.72, 3.34, 9.56], [-7.26, 4.18, 10.87], [-8.72, 1.69, 10.91], [-8.72, -0.0, 12.2], [-7.26, 2.52, 12.2], [-7.27, 0.84, 13.54], [-2.91, -1.68, 13.54], [-7.27, 4.19, 14.84], [-8.72, 1.68, 14.84], [-7.27, 0.84, 16.13], [-2.91, -1.68, 16.13], [-8.72, -0.0, 17.46], [-7.27, 2.52, 17.46], [-7.27, 4.19, 18.8], [-8.72, 1.68, 18.8], [-7.27, 0.84, 20.09], [-2.91, -1.68, 20.09], [-7.27, 4.19, 21.38], [-8.72, 1.68, 21.38], [-8.72, -0.0, 22.72], [-7.27, 2.52, 22.72], [-7.27, 0.84, 24.05], [-2.91, -1.68, 24.05], [-7.27, 4.19, 25.34], [-8.72, 1.68, 25.34], [-7.27, 0.84, 26.63], [-2.91, -1.68, 26.63], [-8.72, -0.0, 27.95], [-7.26, 2.52, 27.96], [-7.25, 4.19, 29.29], [-8.7, 1.66, 29.27], [-7.26, 0.84, 30.63], [-8.71, 3.33, 30.53], [-7.24, 4.17, 31.87], [-8.69, 1.66, 31.84], [-2.9, -1.41, 33.16], [-5.81, 0.04, 7.15], [-13.08, -0.82, 8.32], [-5.81, 1.66, 8.39], [-4.36, 0.85, 9.63], [-5.81, 3.34, 9.56], [-13.08, -0.85, 10.87], [-5.81, 1.69, 10.91], [-5.81, -0.0, 12.2], [-4.36, 2.52, 12.2], [-4.36, 0.84, 13.54], [-5.81, 3.36, 13.54], [-13.08, -0.84, 14.84], [-5.81, 1.68, 14.84], [-4.36, 0.84, 16.13], [-5.81, 3.36, 16.13], [-5.81, -0.0, 17.46], [-4.36, 2.52, 17.46], [-13.08, -0.84, 18.8], [-5.81, 1.68, 18.8], [-4.36, 0.84, 20.09], [-5.81, 3.36, 20.09], [-13.08, -0.84, 21.38], [-5.81, 1.68, 21.38], [-5.81, -0.0, 22.72], [-4.36, 2.52, 22.72], [-4.36, 0.84, 24.05], [-5.81, 3.36, 24.05], [-13.08, -0.84, 25.34], [-5.81, 1.68, 25.34], [-4.36, 0.84, 26.63], [-5.81, 3.36, 26.63], [-5.82, 0.01, 27.96], [-4.36, 2.52, 27.97], [-13.1, -0.84, 29.31], [-5.82, 1.68, 29.33], [-4.35, 0.84, 30.56], [-5.83, 3.37, 30.64], [-13.15, -0.81, 31.9], [-5.85, 1.7, 32.01], [-4.21, 1.21, 33.2], [-2.9, 0.04, 7.15], [-10.17, -0.82, 8.32], [-2.9, 1.66, 8.39], [-1.45, 0.85, 9.63], [-11.62, -1.7, 9.56], [-10.17, -0.85, 10.87], [-2.91, 1.69, 10.91], [-2.9, -0.0, 12.2], [-10.17, -2.51, 12.2], [-1.45, 0.84, 13.54], [-11.63, -1.68, 13.54], [-10.17, -0.84, 14.84], [-2.91, 1.68, 14.84], [-1.45, 0.84, 16.13], [-11.63, -1.68, 16.13], [-2.91, -0.0, 17.46], [-10.17, -2.52, 17.46], [-10.17, -0.84, 18.8], [-2.91, 1.68, 18.8], [-1.45, 0.84, 20.09], [-11.63, -1.68, 20.09], [-10.17, -0.84, 21.38], [-2.91, 1.68, 21.38], [-2.91, -0.0, 22.72], [-10.17, -2.52, 22.72], [-1.45, 0.84, 24.05], [-11.63, -1.68, 24.05], [-10.17, -0.84, 25.34], [-2.91, 1.68, 25.34], [-1.45, 0.84, 26.63], [-11.63, -1.68, 26.63], [-2.9, 0.0, 27.95], [-10.18, -2.52, 27.96], [-10.18, -0.84, 29.27], [-2.91, 1.68, 29.27], [-1.45, 0.83, 30.57], [-11.65, -1.67, 30.59], [-10.19, -0.84, 31.8], [-2.88, 1.68, 31.78], [-10.18, -2.48, 33.1], [-8.71, -5.0, 7.15], [-7.26, -0.82, 8.32], [-8.72, -3.37, 8.39], [-7.26, -4.18, 9.63], [-8.72, -1.7, 9.56], [-7.26, -0.85, 10.87], [-8.72, -3.34, 10.91], [-5.81, 5.03, 12.2], [-7.26, -2.51, 12.2], [-7.27, -4.19, 13.54], [-8.72, -1.68, 13.54], [-7.27, -0.84, 14.84], [-8.72, -3.36, 14.84], [-7.27, -4.19, 16.13], [-8.72, -1.68, 16.13], [0.0, 0.0, 17.46], [-7.27, -2.52, 17.46], [-7.27, -0.84, 18.8], [-8.72, -3.36, 18.8], [-7.27, -4.19, 20.09], [-8.72, -1.68, 20.09], [-7.27, -0.84, 21.38], [-8.72, -3.36, 21.38], [0.0, 0.0, 22.72], [-7.27, -2.52, 22.72], [-7.27, -4.19, 24.05], [-8.72, -1.68, 24.05], [-7.27, -0.84, 25.34], [-8.72, -3.36, 25.34], [-7.27, -4.19, 26.63], [-8.72, -1.68, 26.63], [-5.81, 5.03, 27.96], [-7.27, -2.51, 27.95], [-7.27, -0.82, 29.3], [-8.73, -3.35, 29.28], [-7.29, -4.19, 30.56], [-8.72, -1.67, 30.59], [-7.22, -0.83, 31.93], [-8.73, -3.33, 31.84], [-7.58, -4.23, 33.32], [-9.73, 0.96, 46.61], [-11.99, -0.26, 46.05], [-8.87, -1.04, 45.22], [-7.31, -3.21, 45.02], [-10.58, 1.17, 44.08], [-8.04, 0.53, 43.3], [-13.33, 0.06, 42.9], [-9.9, -0.81, 41.94], [-11.44, 1.38, 41.63], [-7.19, 0.33, 40.79], [-9.73, 0.96, 39.95], [-12.21, -0.22, 39.62], [-8.81, -1.08, 38.67], [-7.32, -3.24, 38.29], [-10.59, 1.14, 37.52], [-8.0, 0.51, 36.53], [-13.36, 0.01, 36.32], [-10.06, -0.77, 35.59], [-11.49, 1.37, 35.09], [-7.12, 0.77, 33.69], [-10.7, -2.4, 46.61], [-4.24, 1.41, 46.05], [-1.12, 0.63, 45.22], [-5.37, 3.5, 45.02], [-11.55, -2.19, 44.08], [-9.01, -2.82, 43.3], [-5.58, 1.74, 42.9], [-2.15, 0.87, 41.94], [-3.69, 3.06, 41.63], [-8.16, -3.03, 40.79], [-10.7, -2.4, 39.95], [-4.46, 1.45, 39.62], [-1.06, 0.6, 38.65], [-5.39, 3.47, 38.28], [-11.57, -2.19, 37.47], [-9.0, -2.85, 36.57], [-5.58, 1.74, 36.28], [-2.29, 0.89, 35.54], [-3.65, 3.13, 34.89], [-5.8, -1.72, 33.33], [-2.95, -0.72, 46.61], [-5.21, -1.94, 46.05], [-7.9, 2.31, 45.22], [-6.34, 0.15, 45.02], [-3.8, -0.51, 44.08], [-7.08, 3.89, 43.3], [-6.55, -1.62, 42.9], [-8.93, 2.55, 41.94], [-4.66, -0.3, 41.63], [-6.23, 3.68, 40.79], [-2.95, -0.72, 39.95], [-5.43, -1.9, 39.62], [-7.84, 2.29, 38.65], [-6.34, 0.14, 38.28], [-3.79, -0.51, 37.51], [-7.05, 3.86, 36.5], [-6.57, -1.62, 36.34], [-9.1, 2.54, 35.57], [-4.66, -0.33, 35.09], [-6.01, 3.4, 33.7]], "relaxed_positions_A": [[-11.62, 0.04, 7.15], [-4.36, -0.82, 8.32], [-11.62, 1.66, 8.39], [-10.17, 0.85, 9.63], [-5.81, -1.7, 9.56], [-4.36, -0.85, 10.87], [-5.81, -3.34, 10.91], [-11.62, -0.0, 12.2], [-4.36, -2.51, 12.2], [-10.17, 0.84, 13.54], [-5.81, -1.68, 13.54], [-4.36, -0.84, 14.84], [-11.63, 1.68, 14.84], [-10.17, 0.84, 16.13], [-5.81, -1.68, 16.13], [-11.63, 0.0, 17.46], [-10.17, 2.52, 17.46], [-4.36, -0.84, 18.8], [-11.63, 1.68, 18.8], [-10.17, 0.84, 20.09], [-5.81, -1.68, 20.09], [-4.36, -0.84, 21.38], [-11.63, 1.68, 21.38], [-11.63, 0.0, 22.72], [-10.17, 2.52, 22.72], [-10.17, 0.84, 24.05], [-5.81, -1.68, 24.05], [-4.36, -0.84, 25.34], [-11.63, 1.68, 25.34], [-10.17, 0.84, 26.63], [-5.81, -1.68, 26.63], [-11.63, -0.01, 27.96], [-10.17, 2.51, 27.95], [-4.35, -0.84, 29.28], [-5.81, -3.36, 29.27], [-10.16, 0.83, 30.55], [-5.8, -1.68, 30.55], [-4.39, -0.88, 31.84], [-5.81, -3.34, 31.83], [-10.05, 0.74, 33.17], [-8.71, 0.04, 7.15], [-1.45, -0.82, 8.32], [-8.72, 1.66, 8.39], [-7.26, 0.85, 9.63], [-8.72, 3.34, 9.56], [-7.26, 4.18, 10.87], [-8.72, 1.69, 10.91], [-8.72, -0.0, 12.2], [-7.26, 2.52, 12.2], [-7.27, 0.84, 13.54], [-2.91, -1.68, 13.54], [-7.27, 4.19, 14.84], [-8.72, 1.68, 14.84], [-7.27, 0.84, 16.13], [-2.91, -1.68, 16.13], [-8.72, 0.0, 17.46], [-7.27, 2.52, 17.46], [-7.27, 4.19, 18.8], [-8.72, 1.68, 18.8], [-7.27, 0.84, 20.09], [-2.91, -1.68, 20.09], [-7.27, 4.19, 21.38], [-8.72, 1.68, 21.38], [-8.72, 0.0, 22.72], [-7.27, 2.52, 22.72], [-7.27, 0.84, 24.05], [-2.91, -1.68, 24.05], [-7.27, 4.19, 25.34], [-8.72, 1.68, 25.34], [-7.27, 0.84, 26.63], [-2.91, -1.68, 26.63], [-8.71, -0.01, 27.96], [-7.25, 2.51, 27.97], [-7.25, 4.18, 29.32], [-8.69, 1.66, 29.3], [-7.26, 0.83, 30.64], [-8.7, 3.33, 30.57], [-7.24, 4.17, 31.9], [-8.68, 1.65, 31.87], [-2.93, -1.4, 33.21], [-5.81, 0.04, 7.15], [-13.08, -0.82, 8.32], [-5.81, 1.66, 8.39], [-4.36, 0.85, 9.63], [-5.81, 3.34, 9.56], [-13.08, -0.85, 10.87], [-5.81, 1.69, 10.91], [-5.81, -0.0, 12.2], [-4.36, 2.52, 12.2], [-4.36, 0.84, 13.54], [-5.81, 3.36, 13.54], [-13.08, -0.84, 14.84], [-5.81, 1.68, 14.84], [-4.36, 0.84, 16.13], [-5.81, 3.36, 16.13], [-5.81, 0.0, 17.46], [-4.36, 2.52, 17.46], [-13.08, -0.84, 18.8], [-5.81, 1.68, 18.8], [-4.36, 0.84, 20.09], [-5.81, 3.36, 20.09], [-13.08, -0.84, 21.38], [-5.81, 1.68, 21.38], [-5.81, 0.0, 22.72], [-4.36, 2.52, 22.72], [-4.36, 0.84, 24.05], [-5.81, 3.36, 24.05], [-13.08, -0.84, 25.34], [-5.81, 1.68, 25.34], [-4.36, 0.84, 26.63], [-5.81, 3.36, 26.63], [-5.81, 0.0, 27.97], [-4.36, 2.52, 27.98], [-13.09, -0.85, 29.32], [-5.81, 1.67, 29.35], [-4.34, 0.83, 30.59], [-5.82, 3.35, 30.65], [-13.14, -0.82, 31.89], [-5.84, 1.69, 32.03], [-4.2, 1.28, 33.24], [-2.9, 0.04, 7.15], [-10.17, -0.82, 8.32], [-2.9, 1.66, 8.39], [-1.45, 0.85, 9.63], [-11.62, -1.7, 9.56], [-10.17, -0.85, 10.87], [-2.91, 1.69, 10.91], [-2.9, -0.0, 12.2], [-10.17, -2.51, 12.2], [-1.45, 0.84, 13.54], [-11.63, -1.68, 13.54], [-10.17, -0.84, 14.84], [-2.91, 1.68, 14.84], [-1.45, 0.84, 16.13], [-11.63, -1.68, 16.13], [-2.91, 0.0, 17.46], [-10.17, -2.52, 17.46], [-10.17, -0.84, 18.8], [-2.91, 1.68, 18.8], [-1.45, 0.84, 20.09], [-11.63, -1.68, 20.09], [-10.17, -0.84, 21.38], [-2.91, 1.68, 21.38], [-2.91, 0.0, 22.72], [-10.17, -2.52, 22.72], [-1.45, 0.84, 24.05], [-11.63, -1.68, 24.05], [-10.17, -0.84, 25.34], [-2.91, 1.68, 25.34], [-1.45, 0.84, 26.63], [-11.63, -1.68, 26.63], [-2.9, 0.0, 27.97], [-10.17, -2.52, 27.97], [-10.17, -0.85, 29.3], [-2.9, 1.68, 29.31], [-1.44, 0.83, 30.61], [-11.64, -1.67, 30.61], [-10.17, -0.84, 31.83], [-2.86, 1.68, 31.82], [-10.13, -2.48, 33.12], [-8.71, -5.0, 7.15], [-7.26, -0.82, 8.32], [-8.72, -3.37, 8.39], [-7.26, -4.18, 9.63], [-8.72, -1.7, 9.56], [-7.26, -0.85, 10.87], [-8.72, -3.34, 10.91], [-5.81, 5.03, 12.2], [-7.26, -2.51, 12.2], [-7.27, -4.19, 13.54], [-8.72, -1.68, 13.54], [-7.27, -0.84, 14.84], [-8.72, -3.36, 14.84], [-7.27, -4.19, 16.13], [-8.72, -1.68, 16.13], [0.0, 0.0, 17.46], [-7.27, -2.52, 17.46], [-7.27, -0.84, 18.8], [-8.72, -3.36, 18.8], [-7.27, -4.19, 20.09], [-8.72, -1.68, 20.09], [-7.27, -0.84, 21.38], [-8.72, -3.36, 21.38], [0.0, 0.0, 22.72], [-7.27, -2.52, 22.72], [-7.27, -4.19, 24.05], [-8.72, -1.68, 24.05], [-7.27, -0.84, 25.34], [-8.72, -3.36, 25.34], [-7.27, -4.19, 26.63], [-8.72, -1.68, 26.63], [-5.81, 5.03, 27.97], [-7.27, -2.52, 27.96], [-7.26, -0.83, 29.32], [-8.72, -3.36, 29.3], [-7.28, -4.19, 30.58], [-8.71, -1.67, 30.61], [-7.23, -0.83, 31.93], [-8.7, -3.34, 31.86], [-7.51, -4.28, 33.31], [-9.76, 0.99, 46.66], [-12.02, -0.23, 46.1], [-8.9, -1.01, 45.27], [-7.35, -3.18, 45.07], [-10.61, 1.2, 44.13], [-8.08, 0.56, 43.34], [-13.36, 0.09, 42.95], [-9.94, -0.78, 41.98], [-11.48, 1.41, 41.68], [-7.23, 0.36, 40.84], [-9.76, 0.99, 40.0], [-12.25, -0.19, 39.67], [-8.83, -1.04, 38.71], [-7.36, -3.21, 38.33], [-10.65, 1.19, 37.55], [-8.05, 0.52, 36.55], [-13.41, 0.05, 36.39], [-10.14, -0.74, 35.66], [-11.53, 1.43, 35.11], [-7.12, 0.78, 33.69], [-10.73, -2.37, 46.66], [-4.27, 1.45, 46.1], [-1.15, 0.67, 45.27], [-5.41, 3.54, 45.07], [-11.58, -2.16, 44.13], [-9.05, -2.79, 43.34], [-5.61, 1.77, 42.95], [-2.19, 0.9, 41.98], [-3.73, 3.09, 41.68], [-8.2, -3.0, 40.84], [-10.73, -2.37, 40.0], [-4.5, 1.49, 39.67], [-1.09, 0.63, 38.69], [-5.43, 3.51, 38.31], [-11.63, -2.16, 37.51], [-9.01, -2.82, 36.56], [-5.66, 1.78, 36.3], [-2.36, 0.94, 35.59], [-3.72, 3.16, 34.95], [-5.84, -1.7, 33.32], [-2.98, -0.69, 46.66], [-5.24, -1.91, 46.1], [-7.93, 2.34, 45.27], [-6.38, 0.18, 45.07], [-3.83, -0.48, 44.13], [-7.11, 3.92, 43.34], [-6.58, -1.59, 42.95], [-8.97, 2.58, 41.98], [-4.7, -0.27, 41.68], [-6.26, 3.72, 40.84], [-2.98, -0.69, 40.0], [-5.47, -1.87, 39.67], [-7.86, 2.32, 38.68], [-6.37, 0.18, 38.32], [-3.83, -0.46, 37.53], [-7.09, 3.91, 36.51], [-6.6, -1.58, 36.42], [-9.15, 2.55, 35.62], [-4.71, -0.3, 35.08], [-6.06, 3.42, 33.7]], "largest_force_eV_per_A": 0.06}, "notes_on_the_results": {"warnings": ["The slab of MgMoN₂ carries a field, by which its levels are put 0.16 eV lower at the interface than in its middle. The values are less sure for that.", "Alone, the slab of MgMoN₂ has states deep in its gap, as a face that isn't fully reconstructed does. Its bare levels, the dipole and the work may therefore be far from a real surface's, and so may the line-up where the crystals hardly bond.", "The joined cell has rearranged, moving an atom of Mg in MgMoN₂ by 1.8 Å and an atom of Nb in Nb₃Si₂ by 2.8 Å, and another search could end elsewhere."]}, "run_times": ["structure search with the learned potential PET-MAD and D3 (260 atoms): 873 s on 16 vCPUs (AMD EPYC).", "r²SCAN+rVV10 potentials and edges of a bulk crystal in our DFT code (8 atoms): 4 s on 16 vCPUs (AMD EPYC).", "HSE06 band edges of a bulk crystal in our DFT code (8 atoms): 5 s on 16 vCPUs (AMD EPYC).", "r²SCAN+rVV10 relaxation of a slab in our DFT code, 3 runs (60 to 260 atoms): 28 to 468 s each on 16 vCPUs (AMD EPYC).", "r²SCAN+rVV10 single point of a slab in our DFT code, 2 runs (200 to 260 atoms): 152 to 568 s each on 60 vCPUs (Intel Xeon).", "r²SCAN+rVV10 single point of a slab in our DFT code (60 atoms): 103 s on 16 vCPUs (AMD EPYC)."]}